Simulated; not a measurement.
{"formula": "V12Sn3Bi", "space_group": "Pmmm", "property": "plasma frequency and Fermi velocity", "method": {"name": "r²SCAN", "program": "The DFT code and BoltzTraP2 26.3.1", "known_error": "In our tests on 28 metals, its plasma frequencies missed the measured ones by 13% in the median and were mostly too high, most of all in the magnets Fe and FeSn, at 1.7 and 2.6 times the measured."}, "notes": ["BoltzTraP2 interpolated the bands from 638 irreducible k-points. The sums over the Fermi surface are at 300 K, without spin–orbit coupling. The plasma frequency is Drude's, unscreened. All electrons are taken to have one mean free path λ, which isn't calculated. Correlations that make electrons heavier are left out.", "These are the figures of the magnetic order that is given, and can change much with that order."], "caution": "The crystal's structure or ground state is in some doubt; see the notes after the results.", "structure": {"cell": {"a": 4.988, "b": 4.991, "c": 9.896}, "sites": [["V", "2m", 0, 0.2561, 0], ["V", "2n", 0, 0.2438, 0.5], ["V", "2s", 0.5, 0, 0.1254], ["V", "2s", 0.5, 0, 0.3701], ["V", "4x", 0.2396, 0.5, 0.2465], ["Sn", "1f", 0.5, 0.5, 0], ["Sn", "2q", 0, 0, 0.2496], ["Bi", "1h", 0.5, 0.5, 0.5]], "relaxed_in": "r²SCAN", "starting_structure": "a guess, made by putting other elements into a structure that a learned potential had relaxed, and scaling its cell"}, "values": {"plasma_frequency_eV": 1.47, "rms_fermi_velocity_1e5_m_per_s": 1.3, "resistivity_times_mean_free_path_1e-16_ohm_m2": 31.6, "lowest_plasma_frequency_eV": 1.41, "highest_plasma_frequency_eV": 1.55, "resistivity_times_mean_free_path_along_best_axis_1e-16_ohm_m2": 29.0, "resistivity_times_mean_free_path_along_worst_axis_1e-16_ohm_m2": 34.2}, "ground_state": {"method": "r²SCAN", "program": "dft", "energy_above_hull_meV_per_atom": 55, "magnetic_order": "antiferromagnetic"}, "notes_on_the_results": {"notes": ["The plasma frequency is 1.55 eV along b, 1.45 along c and 1.41 along a, with a root mean square of 1.47. On their own k-mesh, these sums have 0.76 states per eV and atom at the Fermi level.", "The resistivity times λ is 29.0 × 10⁻¹⁶ Ω m² along b, 32.0 along c and 34.2 along a, with a harmonic mean of 31.6.", "The remaining notes are on the crystal's structure and ground state.", "DFT often gives a metal weak moments that the real one lacks, so this one's may not be real.", "In its magnetic order, a distortion strains the crystal by up to 0.8% and shifts atoms by up to 0.09 Å, which is averaged out in the structure that is given."]}, "run_times": {"this_property": ["r²SCAN single point with band energies, 6 runs (16 atoms, 360 k-points, spin-polarised): from 2.5 min (bands at 88 k-points) to 4.5 min (bands at 320 k-points) on 16 vCPUs (Intel Xeon), summing to 22 min.", "BoltzTraP2, band interpolation and Boltzmann transport, 3 runs (16 atoms, 30 bands): from 5 s (88 irreducible k-points) to 9 s (638 irreducible k-points) on 4 vCPUs (AMD EPYC), summing to 19 s.", "Together these used 6.0 vCPU-hours."]}}